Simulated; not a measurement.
{"material": "C2/m Al₂O₃(100) on Fm-3m LiBr(110)", "family": "junctions of semiconductors and insulators", "design": {"substrate": "LiBr", "film": "Al2O3 C2/m", "fit": 1}, "method": "One abrupt interface between two stoichiometric slabs in vacuum, at 0 K, with the film strained to the substrate. Indices are on the axes of each space group's standard setting. Each crystal was relaxed beforehand in r²SCAN+rVV10 in VASP. The learned potential PET-MAD ranked its faces and endings, and with D3 chose the arrangement, and but for magnetic metals and some other magnets set the film's thinning and inner displacements and each slab's far face, which DFT holds as they are. r²SCAN+rVV10 in our DFT code (PAW, 480 eV, dipole correction) relaxed up to 6 Å on each side of the interface, and the same atoms of each slab alone, for up to three pairs of endings. The values are those of the pair with the highest work of separation less the cost of its two cuts, which is the potential's less what the bare slabs gain in DFT. Band edges are those of the unstrained bulk crystals in HSE06, plus any spin–orbit shift from r²SCAN in VASP, lined up by the atoms' potentials in each slab's middle, and followed to the interface along any field there.", "check_against_measurements": {"summary": "The valence offsets were compared with published measurements on 103 pairs, whatever face was measured, and the conduction offsets on 40, many of them derived from measured gaps. They were 0.91 and 0.93 eV off (root mean square). Half of the valence offsets were within 0.38 eV, but 19 missed by over 1 eV, and the worst by 3.9 eV. Sorted afterwards, those with a face that is said to be made neutral by a partly filled plane, or with a warning of a field, did no better than predicting no change, and those with a gap of over 6 eV were about 1.2 eV off. The work and the dipole are unchecked. About a fifth of the library was added after this comparison: most of its magnets, ordered alloys and semimetals, every crystal of over 24 atoms, and those with Pr, Nd or a noble gas.", "properties": {"valence offset": {"bar": "missed, with a mean error in a change of 0.92 eV, against a bar of 0.35 and 1.76 for predicting no change", "least_change_taken_as_resolved": "0.95 eV"}, "conduction offset": {"bar": "missed, with a mean error in a change of 0.70 eV, against a bar of 0.35 and 1.42 for predicting no change", "least_change_taken_as_resolved": "0.95 eV"}}}, "known_limit": "Our DFT code often warns that a k-mesh, which is shifted off Γ, lacks the crystal's symmetry. For 107 bulk crystals with that warning, the HSE06 gaps were within 0.1 eV of VASP's. Its effect on the slabs is untested.", "warnings": ["Nothing tests how far the two crystals would react in time, or whether this interface could be grown. Other faces, endings or oxygen contents can give very different values."], "substrate": {"formula": "LiBr", "space_group": "Fm-3m", "lattice_lengths_A": [5.442, 5.442, 5.442], "face": "(110)", "cells_in_the_ending": 1, "outer_planes_before_relaxing": "LiBr, LiBr at 1.9 Å", "on_the_relaxed_bare_face": "each element's outermost atom lies at a depth of 0.0 Å for Br and 0.4 Å for Li", "hse06_gap_eV": 6.13, "r2scan_rvv10_gap_without_spin_orbit_coupling_eV": 5.91, "spin_orbit_coupling_included": true, "bare_ionisation_energy_eV": 7.28, "bare_electron_affinity_eV": 1.15}, "film": {"formula": "Al2O3", "space_group": "C2/m", "lattice_lengths_A": [11.754, 2.903, 5.61], "face": "(100)", "cells_in_the_ending": 1, "outer_planes_before_relaxing": "AlO₂, Al at 0.9 Å, O₂ at 2.0 Å", "on_the_relaxed_bare_face": "each element's outermost atom lies at a depth of 0.0 Å for O and 0.2 Å for Al", "note": "The lattice lengths are the unstrained crystal's, and the bare levels the strained film's.", "hse06_gap_eV": 6.64, "r2scan_rvv10_gap_without_spin_orbit_coupling_eV": 5.57, "spin_orbit_coupling_included": false, "bare_ionisation_energy_eV": 7.97, "bare_electron_affinity_eV": 1.33}, "fit": "4 cells of Al₂O₃(100) on 3 of LiBr(110), with [001] along [001], in 62.8 Å² and 220 atoms; the film is strained by −0.6% and −3.0% in the plane and +2.1% along its normal", "values": {"valence_offset_eV": -0.39, "conduction_offset_eV": 0.11, "work_of_separation_J_per_m2": 0.35, "shortest_distance_across_A": 2.88, "interface_dipole_eV": 0.3, "alignment": "between types I and II, as the two conduction edges are nearly level"}, "standard_errors": {}, "definitions": {"valence_offset_eV": "The film's valence edge less the substrate's.", "conduction_offset_eV": "The film's conduction edge less the substrate's.", "work_of_separation_J_per_m2": "The energy to part the interface into two relaxed slabs, with the film still strained.", "shortest_distance_across_A": "The shortest distance between an atom of the substrate and one of the film.", "interface_dipole_eV": "How far joining raises the film's levels against the substrate's, from where a common vacuum level puts them."}, "search": ["the learned potential PET-MAD, with D3's dispersion, relaxed 32 placings, and has a work of separation of 0.36 J/m² for this one", "LiBr ends, before relaxing and in one cell of its face, in LiBr, LiBr at 1.9 Å", "Al₂O₃ ends, before relaxing and in one cell of its face, in AlO₂, Al at 0.9 Å, O₂ at 2.0 Å"], "other_endings": [], "bonding": "shortest distance across 2.88 Å (Al–Br, the film's atom first); contacts within 1.17 times their covalent radii and 0.7 Å of both atoms' shortest: none", "structure": {"cell_A": [[0.0, 5.442, 0.0], [-11.543, 0.0, 0.0], [0.0, 0.0, 56.0]], "symbols": "Li Br Li Br Li Br Li Br Li Br Li Br Li Br Li Br Li Br Li Br Li Br Li Br Li Br Li Br Li Br Li Br Li Br Li Br Li Br Li Br Li Br Li Br Li Br Li Br Li Br Li Br Li Br Li Br Li Br Li Br O O Al Al O O Al Al O O O O Al Al O O Al Al O O O O Al Al O O Al Al O O O O Al Al O O Al Al O O O O Al Al O O Al Al O O O O Al Al O O Al Al O O O O Al Al O O Al Al O O O O Al Al O O Al Al O O O O Al Al O O Al Al O O O O Al Al O O Al Al O O O O Al Al O O Al Al O O O O Al Al O O Al Al O O O O Al Al O O Al Al O O O O Al Al O O Al Al O O O O Al Al O O Al Al O O O O Al Al O O Al Al O O", "substrate_atoms": 60, "positions_from_the_learned_potential_A": [[-5.77, 2.72, 7.67], [-5.76, 5.44, 7.3], [-7.68, 0.01, 9.07], [-7.69, 2.72, 9.3], [-5.77, 2.72, 11.27], [-5.77, 5.44, 11.18], [-7.7, 0.0, 13.09], [-7.7, 2.72, 13.09], [-5.77, 2.72, 15.01], [-5.77, 0.0, 15.01], [-7.7, 0.0, 16.94], [-7.7, 2.72, 16.94], [-5.77, 2.72, 18.86], [-5.77, 0.0, 18.86], [-7.7, 0.01, 20.71], [-7.7, 2.73, 20.73], [-5.76, 2.74, 22.72], [-5.77, 0.01, 22.71], [-7.7, 0.03, 24.45], [-7.68, 2.74, 24.42], [-1.92, 2.72, 7.67], [-1.92, 5.44, 7.3], [-3.84, 0.01, 9.07], [-3.84, 2.72, 9.3], [-1.92, 2.72, 11.27], [-1.92, 5.44, 11.18], [-3.85, 0.0, 13.09], [-3.85, 2.72, 13.09], [-1.92, 2.72, 15.01], [-1.92, 0.0, 15.01], [-3.85, 0.0, 16.94], [-3.85, 2.72, 16.94], [-1.92, 2.72, 18.86], [-1.92, 0.0, 18.86], [-3.85, 0.01, 20.71], [-3.85, 2.73, 20.77], [-1.94, 2.74, 22.72], [-1.94, 0.01, 22.68], [-3.85, 0.03, 24.4], [-3.79, 2.74, 24.55], [-9.62, 2.72, 7.67], [-9.61, 5.44, 7.3], [-11.53, 0.01, 9.07], [-11.54, 2.72, 9.3], [-9.62, 2.72, 11.27], [-9.62, 5.44, 11.18], [0.0, 0.0, 13.09], [0.0, 2.72, 13.09], [-9.62, 2.72, 15.01], [-9.62, 0.0, 15.01], [0.0, 0.0, 16.94], [0.0, 2.72, 16.94], [-9.62, 2.72, 18.86], [-9.62, 0.0, 18.86], [-0.0, 0.01, 20.71], [-0.0, 2.73, 20.77], [-9.64, 2.74, 22.74], [-9.64, 0.01, 22.73], [-0.02, 0.03, 24.42], [-0.11, 2.74, 24.54], [-6.36, 2.5, 48.7], [-6.36, 0.1, 48.68], [-4.92, 1.31, 48.45], [-6.36, 4.02, 47.8], [-4.91, 4.0, 46.77], [-4.92, 1.33, 46.62], [-6.36, 1.3, 45.65], [-4.92, 4.09, 44.87], [-6.36, 5.24, 44.8], [-6.36, 2.77, 44.68], [-4.92, 3.92, 42.91], [-7.8, 1.43, 42.77], [-6.36, 2.59, 42.75], [-4.92, 5.37, 41.9], [-6.36, 5.34, 40.91], [-6.36, 2.72, 40.87], [-4.92, 2.68, 39.88], [-6.36, 0.03, 39.03], [-4.92, 1.18, 39.01], [-7.8, 4.14, 38.86], [-6.36, 5.3, 37.1], [-6.36, 2.82, 36.95], [-4.92, 3.97, 36.93], [-6.36, 1.31, 36.08], [-4.92, 1.28, 35.09], [-4.92, 4.1, 35.05], [-6.36, 4.06, 34.06], [-4.92, 1.41, 33.22], [-6.36, 2.56, 33.19], [-6.36, 0.08, 33.05], [-4.91, 1.23, 31.28], [-7.8, 4.19, 31.17], [-6.35, 5.34, 31.11], [-4.9, 2.69, 30.29], [-6.36, 2.66, 29.33], [-6.35, 5.44, 29.23], [-7.8, 5.41, 28.24], [-6.37, 2.68, 27.5], [-7.81, 3.9, 27.33], [-7.8, 1.46, 27.29], [-9.24, 2.5, 48.7], [-9.25, 0.1, 48.68], [-7.8, 1.31, 48.45], [-9.24, 4.02, 47.8], [-7.8, 4.0, 46.77], [-7.8, 1.33, 46.62], [-9.24, 1.3, 45.65], [-7.8, 4.09, 44.87], [-9.25, 5.24, 44.8], [-9.25, 2.77, 44.68], [-7.8, 3.92, 42.91], [-10.69, 1.43, 42.77], [-9.24, 2.59, 42.75], [-7.8, 5.37, 41.9], [-9.24, 5.34, 40.91], [-9.24, 2.72, 40.87], [-7.8, 2.68, 39.88], [-9.24, 0.03, 39.03], [-7.8, 1.18, 39.01], [-10.69, 4.14, 38.86], [-9.24, 5.3, 37.1], [-9.24, 2.82, 36.95], [-7.8, 3.97, 36.93], [-9.24, 1.31, 36.08], [-7.8, 1.28, 35.09], [-7.8, 4.1, 35.05], [-9.24, 4.06, 34.06], [-7.8, 1.41, 33.22], [-9.24, 2.56, 33.19], [-9.24, 0.08, 33.05], [-7.8, 1.22, 31.29], [-10.7, 4.19, 31.16], [-9.25, 5.34, 31.11], [-7.8, 2.69, 30.32], [-9.24, 2.66, 29.34], [-9.25, 5.44, 29.24], [-10.68, 5.41, 28.21], [-9.24, 2.68, 27.51], [-10.65, 3.91, 27.3], [-10.66, 1.46, 27.26], [-0.59, 2.5, 48.7], [-0.59, 0.1, 48.68], [-10.69, 1.31, 48.45], [-0.59, 4.02, 47.8], [-10.69, 4.0, 46.77], [-10.69, 1.33, 46.62], [-0.59, 1.3, 45.65], [-10.69, 4.09, 44.87], [-0.59, 5.24, 44.8], [-0.59, 2.77, 44.68], [-10.69, 3.92, 42.91], [-2.03, 1.43, 42.77], [-0.59, 2.59, 42.75], [-10.69, 5.37, 41.9], [-0.59, 5.34, 40.91], [-0.59, 2.72, 40.87], [-10.69, 2.68, 39.88], [-0.59, 0.03, 39.03], [-10.69, 1.18, 39.01], [-2.03, 4.14, 38.86], [-0.59, 5.3, 37.1], [-0.59, 2.82, 36.95], [-10.69, 3.97, 36.93], [-0.59, 1.31, 36.08], [-10.69, 1.28, 35.09], [-10.69, 4.1, 35.05], [-0.59, 4.06, 34.06], [-10.69, 1.41, 33.22], [-0.59, 2.56, 33.19], [-0.59, 0.08, 33.05], [-10.69, 1.23, 31.28], [-2.03, 4.18, 31.14], [-0.59, 5.34, 31.1], [-10.7, 2.69, 30.29], [-0.58, 2.66, 29.28], [-0.59, 5.44, 29.2], [-2.03, 5.42, 28.18], [-0.58, 2.68, 27.4], [-2.02, 3.91, 27.26], [-2.03, 1.46, 27.22], [-3.47, 2.5, 48.7], [-3.47, 0.1, 48.68], [-2.03, 1.31, 48.45], [-3.47, 4.02, 47.8], [-2.03, 4.0, 46.77], [-2.03, 1.33, 46.62], [-3.47, 1.3, 45.65], [-2.03, 4.09, 44.87], [-3.47, 5.24, 44.8], [-3.47, 2.77, 44.68], [-2.03, 3.92, 42.91], [-4.92, 1.43, 42.77], [-3.47, 2.59, 42.75], [-2.03, 5.37, 41.9], [-3.47, 5.34, 40.91], [-3.47, 2.72, 40.87], [-2.03, 2.68, 39.88], [-3.47, 0.03, 39.03], [-2.03, 1.18, 39.01], [-4.92, 4.14, 38.86], [-3.47, 5.3, 37.1], [-3.47, 2.82, 36.95], [-2.03, 3.97, 36.93], [-3.47, 1.31, 36.08], [-2.03, 1.28, 35.09], [-2.03, 4.1, 35.05], [-3.47, 4.06, 34.06], [-2.03, 1.41, 33.22], [-3.47, 2.56, 33.19], [-3.47, 0.08, 33.05], [-2.03, 1.23, 31.27], [-4.91, 4.19, 31.15], [-3.47, 5.34, 31.09], [-2.03, 2.69, 30.26], [-3.48, 2.66, 29.27], [-3.47, 5.43, 29.19], [-4.92, 5.41, 28.2], [-3.48, 2.68, 27.39], [-4.95, 3.91, 27.29], [-4.95, 1.46, 27.25]], "relaxed_positions_A": [[-5.77, 2.72, 7.67], [-5.76, 5.44, 7.3], [-7.68, 0.01, 9.07], [-7.69, 2.72, 9.3], [-5.77, 2.72, 11.27], [-5.77, 5.44, 11.18], [-7.7, 0.0, 13.09], [-7.7, 2.72, 13.09], [-5.77, 2.72, 15.01], [-5.77, 0.0, 15.01], [-7.7, 0.0, 16.94], [-7.7, 2.72, 16.94], [-5.77, 2.72, 18.86], [-5.77, 0.0, 18.86], [-7.7, 0.01, 20.74], [-7.7, 2.73, 20.74], [-5.76, 2.74, 22.74], [-5.76, 0.02, 22.73], [-7.69, 0.05, 24.5], [-7.67, 2.75, 24.43], [-1.92, 2.72, 7.67], [-1.92, 5.44, 7.3], [-3.84, 0.01, 9.07], [-3.84, 2.72, 9.3], [-1.92, 2.72, 11.27], [-1.92, 5.44, 11.18], [-3.85, 0.0, 13.09], [-3.85, 2.72, 13.09], [-1.92, 2.72, 15.01], [-1.92, 0.0, 15.01], [-3.85, 0.0, 16.94], [-3.85, 2.72, 16.94], [-1.92, 2.72, 18.86], [-1.92, 0.0, 18.86], [-3.85, 0.01, 20.74], [-3.85, 2.73, 20.76], [-1.94, 2.74, 22.73], [-1.93, 0.02, 22.7], [-3.84, 0.04, 24.47], [-3.79, 2.74, 24.55], [-9.62, 2.72, 7.67], [-9.61, 5.44, 7.3], [-11.53, 0.01, 9.07], [-11.54, 2.72, 9.3], [-9.62, 2.72, 11.27], [-9.62, 5.44, 11.18], [0.0, 0.0, 13.09], [0.0, 2.72, 13.09], [-9.62, 2.72, 15.01], [-9.62, 0.0, 15.01], [0.0, 0.0, 16.94], [0.0, 2.72, 16.94], [-9.62, 2.72, 18.86], [-9.62, 0.0, 18.86], [-0.0, 0.01, 20.74], [0.0, 2.73, 20.77], [-9.64, 2.74, 22.75], [-9.64, 0.02, 22.75], [-0.02, 0.04, 24.48], [-0.1, 2.74, 24.54], [-6.36, 2.49, 48.72], [-6.36, 0.09, 48.7], [-4.92, 1.3, 48.47], [-6.36, 4.01, 47.82], [-4.91, 3.99, 46.79], [-4.92, 1.32, 46.64], [-6.36, 1.29, 45.67], [-4.92, 4.08, 44.89], [-6.36, 5.23, 44.82], [-6.36, 2.76, 44.7], [-4.91, 3.91, 42.94], [-7.8, 1.42, 42.79], [-6.36, 2.58, 42.77], [-4.91, 5.37, 41.92], [-6.36, 5.33, 40.93], [-6.36, 2.71, 40.89], [-4.92, 2.67, 39.9], [-6.36, 0.02, 39.06], [-4.91, 1.17, 39.03], [-7.8, 4.13, 38.89], [-6.36, 5.29, 37.12], [-6.36, 2.81, 36.97], [-4.92, 3.96, 36.95], [-6.36, 1.31, 36.1], [-4.91, 1.27, 35.11], [-4.92, 4.09, 35.07], [-6.36, 4.05, 34.08], [-4.91, 1.4, 33.24], [-6.36, 2.55, 33.21], [-6.36, 0.07, 33.07], [-4.91, 1.22, 31.29], [-7.8, 4.18, 31.18], [-6.35, 5.33, 31.12], [-4.9, 2.68, 30.29], [-6.36, 2.65, 29.34], [-6.35, 5.43, 29.24], [-7.8, 5.4, 28.25], [-6.37, 2.67, 27.51], [-7.8, 3.89, 27.34], [-7.8, 1.45, 27.3], [-9.24, 2.49, 48.72], [-9.24, 0.09, 48.7], [-7.8, 1.3, 48.47], [-9.24, 4.01, 47.82], [-7.8, 3.99, 46.79], [-7.8, 1.32, 46.64], [-9.24, 1.29, 45.67], [-7.8, 4.08, 44.89], [-9.24, 5.23, 44.82], [-9.24, 2.76, 44.7], [-7.8, 3.91, 42.94], [-10.69, 1.42, 42.79], [-9.24, 2.58, 42.77], [-7.8, 5.37, 41.92], [-9.24, 5.33, 40.93], [-9.24, 2.71, 40.89], [-7.8, 2.67, 39.9], [-9.24, 0.02, 39.06], [-7.8, 1.17, 39.03], [-10.69, 4.13, 38.89], [-9.24, 5.29, 37.12], [-9.24, 2.81, 36.97], [-7.8, 3.96, 36.95], [-9.24, 1.31, 36.1], [-7.8, 1.27, 35.11], [-7.8, 4.09, 35.07], [-9.24, 4.05, 34.08], [-7.8, 1.4, 33.24], [-9.24, 2.55, 33.21], [-9.24, 0.07, 33.07], [-7.8, 1.21, 31.3], [-10.7, 4.18, 31.16], [-9.25, 5.33, 31.13], [-7.8, 2.68, 30.33], [-9.24, 2.65, 29.35], [-9.25, 5.43, 29.25], [-10.68, 5.41, 28.22], [-9.24, 2.67, 27.52], [-10.66, 3.9, 27.31], [-10.66, 1.45, 27.28], [-0.59, 2.49, 48.72], [-0.59, 0.09, 48.7], [-10.69, 1.3, 48.47], [-0.59, 4.01, 47.82], [-10.69, 3.99, 46.79], [-10.69, 1.32, 46.64], [-0.59, 1.29, 45.67], [-10.69, 4.08, 44.89], [-0.59, 5.23, 44.82], [-0.59, 2.76, 44.7], [-10.69, 3.91, 42.94], [-2.03, 1.42, 42.79], [-0.59, 2.58, 42.77], [-10.69, 5.37, 41.92], [-0.59, 5.33, 40.93], [-0.59, 2.71, 40.89], [-10.69, 2.67, 39.9], [-0.59, 0.02, 39.06], [-10.69, 1.17, 39.03], [-2.03, 4.13, 38.89], [-0.59, 5.29, 37.12], [-0.59, 2.81, 36.97], [-10.69, 3.96, 36.95], [-0.59, 1.31, 36.1], [-10.69, 1.27, 35.11], [-10.69, 4.09, 35.07], [-0.59, 4.05, 34.08], [-10.69, 1.4, 33.24], [-0.59, 2.55, 33.21], [-0.59, 0.07, 33.07], [-10.69, 1.22, 31.3], [-2.03, 4.17, 31.15], [-0.59, 5.33, 31.11], [-10.7, 2.68, 30.3], [-0.58, 2.65, 29.29], [-0.59, 5.43, 29.21], [-2.03, 5.41, 28.19], [-0.58, 2.68, 27.43], [-2.02, 3.9, 27.27], [-2.02, 1.45, 27.24], [-3.47, 2.49, 48.72], [-3.47, 0.09, 48.7], [-2.03, 1.3, 48.47], [-3.47, 4.01, 47.82], [-2.03, 3.99, 46.79], [-2.03, 1.32, 46.64], [-3.47, 1.29, 45.67], [-2.03, 4.08, 44.89], [-3.47, 5.23, 44.82], [-3.47, 2.76, 44.7], [-2.03, 3.91, 42.94], [-4.92, 1.42, 42.79], [-3.47, 2.58, 42.77], [-2.03, 5.37, 41.92], [-3.47, 5.33, 40.93], [-3.47, 2.71, 40.89], [-2.03, 2.67, 39.9], [-3.47, 0.02, 39.06], [-2.03, 1.17, 39.03], [-4.91, 4.13, 38.89], [-3.47, 5.29, 37.12], [-3.47, 2.81, 36.97], [-2.03, 3.96, 36.95], [-3.47, 1.31, 36.1], [-2.03, 1.27, 35.11], [-2.03, 4.09, 35.07], [-3.47, 4.05, 34.08], [-2.03, 1.4, 33.24], [-3.47, 2.55, 33.21], [-3.47, 0.07, 33.07], [-2.03, 1.22, 31.28], [-4.91, 4.18, 31.16], [-3.47, 5.33, 31.11], [-2.03, 2.68, 30.27], [-3.47, 2.65, 29.28], [-3.47, 5.43, 29.21], [-4.92, 5.41, 28.21], [-3.48, 2.68, 27.41], [-4.94, 3.9, 27.3], [-4.94, 1.45, 27.26]], "largest_force_eV_per_A": 0.065}, "run_times": ["structure search with the learned potential PET-MAD and D3 (220 atoms): 1,097 s on 16 vCPUs (AMD EPYC).", "r²SCAN+rVV10 potentials and edges of a bulk crystal in our DFT code, 2 runs (2 to 10 atoms): 5 s each on 16 vCPUs (AMD EPYC, Intel Xeon).", "HSE06 band edges of a bulk crystal in our DFT code, 2 runs (2 to 10 atoms): 5 to 27 s each on 16 vCPUs (AMD EPYC, Intel Xeon).", "r²SCAN+rVV10 relaxation of a slab in our DFT code, 3 runs (60 to 220 atoms): 25 to 876 s each on 16 vCPUs (Intel Xeon).", "r²SCAN+rVV10 single point of a slab in our DFT code, 3 runs (60 to 220 atoms): 9 to 156 s each on 16 vCPUs (AMD EPYC, Intel Xeon)."]}